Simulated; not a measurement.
{"material": "P-6m2 MoP(10-11) on F-43m BN(110)", "family": "metals on semiconductors and insulators", "design": {"substrate": "BN F-43m", "film": "MoP", "fit": 1}, "method": "One abrupt interface between two stoichiometric slabs in vacuum, at 0 K, with the film strained to the substrate. Indices are on the axes of each space group's standard setting. Each crystal was relaxed beforehand in r²SCAN+rVV10 in VASP. The learned potential PET-MAD ranked its faces and endings, and with D3 chose the arrangement, and but for magnetic metals and some other magnets set the film's thinning and inner displacements and each slab's far face, which DFT holds as they are. r²SCAN+rVV10 in our DFT code (PAW, 480 eV, dipole correction) relaxed up to 6 Å on each side of the interface, and the same atoms of each slab alone, for up to three pairs of endings. The values are those of the pair with the highest work of separation less the cost of its two cuts, which is the potential's less what the bare slabs gain in DFT. Band edges are those of the unstrained bulk crystals in HSE06, plus any spin–orbit shift from r²SCAN in VASP, lined up by the atoms' potentials in each slab's middle, and followed to the interface along any field there.", "check_against_measurements": {"summary": "The barriers were compared with published measurements on 249 pairs, whatever face was measured and with a pair's two barriers related by its measured gap, and were 0.45 eV off for electrons and 0.53 for holes (root mean square), with the largest misses on wide gaps. Their differences between two substrates under one metal beat predicting none, though for electrons only narrowly without the gaps of over 5 eV, but those between two metals on one substrate didn't: they were 0.44 eV off against 0.38, though 70% of those measured at 0.2 eV or more had the right sign. The works were compared with those of 62 pairs, mostly from liquid drops on ceramics or glass and then raised by 28% (the median by which the solid metals' calculated surface energies exceed their liquids' measured surface tensions), and were 0.76 J/m² too high on average, most of all on nitrides, SiC and diamond, and their differences were worse than predicting none (1.04 against 0.54 J/m²). The dipole is unchecked. Where two metals' barriers were calculated to differ by 0.65 eV or more, the measured difference was typically a third of that, so a ranking of metals is the calculation's, and may not hold in real contacts. The 25 electron barriers that were calculated at 0.6 eV or less, with 1.5 eV or more for holes, were 0.5 eV too low on average. About a fifth of the library was added after this comparison: most of its magnets, ordered alloys and semimetals, every crystal of over 24 atoms, and those with Pr, Nd or a noble gas. Eleven electron barriers with those metals, seven of them Cr's, were then 0.77 eV off, or 0.43 without Cr on BN, which was 2.2 eV too low. Three more were stopped unfinished.", "properties": {"electron barrier": {"bar": "missed, with an error in a change of substrate of 0.63 eV, against a bar of 0.40 and 1.31 for predicting no change", "least_change_taken_as_resolved": "0.65 eV"}, "hole barrier": {"bar": "missed, with an error in a change of substrate of 0.80 eV, against a bar of 0.40 and 1.71 for predicting no change", "least_change_taken_as_resolved": "0.8 eV"}}, "failed": {"a barrier's change between two metals on one substrate": "an error of 0.44 eV, against a bar of 0.40 and 0.38 for predicting no change", "work of separation": "an error in a change of 1.04 J/m², against a bar of 0.45 and 0.54 for predicting no change"}}, "known_limit": "Against measurements of liquid metals on crystals with a gap, this method's works of separation did worse than predicting no change. They are those of ideal, clean faces, and can be many times the measured ones, above all on diamond, SiC and nitrides. Our DFT code often warns that a k-mesh, which is shifted off Γ, lacks the crystal's symmetry. For 107 bulk crystals with that warning, the HSE06 gaps were within 0.1 eV of VASP's. Its effect on the slabs is untested.", "warnings": ["Nothing tests how far the two crystals would react in time, or whether this interface could be grown. Other faces, endings or oxygen contents can give very different values."], "substrate": {"formula": "BN", "space_group": "F-43m", "lattice_lengths_A": [3.611, 3.611, 3.611], "face": "(110)", "cells_in_the_ending": 1, "outer_planes_before_relaxing": "BN, BN at 1.3 Å, BN at 2.6 Å", "on_the_relaxed_bare_face": "each element's outermost atom lies at a depth of 0.0 Å for N and 0.2 Å for B", "hse06_gap_eV": 5.79, "r2scan_rvv10_gap_without_spin_orbit_coupling_eV": 4.96, "spin_orbit_coupling_included": false, "bare_ionisation_energy_eV": 7.95, "bare_electron_affinity_eV": 2.16}, "film": {"formula": "MoP", "space_group": "P-6m2", "lattice_lengths_A": [3.229, 3.229, 3.18], "face": "(10-11)", "cells_in_the_ending": 1, "outer_planes_before_relaxing": "Mo, P at 0.4 Å, Mo at 2.1 Å, P at 2.5 Å", "on_the_relaxed_bare_face": "each element's outermost atom lies at a depth of 0.0 Å for Mo and 0.1 Å for P", "note": "The lattice lengths are the unstrained crystal's, and the bare levels the strained film's.", "bare_work_function_eV": 4.22}, "fit": "4 cells of MoP(10-11) on 6 of BN(110), with [11-2-3] along [1-1-2], in 55.3 Å² and 180 atoms; the film is strained by +3.6% and −2.4% in the plane and −0.1% along its normal", "values": {"electron_barrier_eV": 3.31, "hole_barrier_eV": 2.48, "work_of_separation_J_per_m2": 1.72, "shortest_distance_across_A": 1.85, "interface_dipole_eV": -1.25}, "standard_errors": {}, "definitions": {"electron_barrier_eV": "The substrate's conduction edge less the Fermi level.", "hole_barrier_eV": "The Fermi level less the substrate's valence edge.", "work_of_separation_J_per_m2": "The energy to part the interface into two relaxed slabs, with the film still strained.", "shortest_distance_across_A": "The shortest distance between an atom of the substrate and one of the film.", "interface_dipole_eV": "How far joining raises the film's levels against the substrate's, from where a common vacuum level puts them."}, "search": ["the learned potential PET-MAD, with D3's dispersion, relaxed 32 placings, and has a work of separation of 1.72 J/m² for this one", "BN ends, before relaxing and in one cell of its face, in BN, BN at 1.3 Å, BN at 2.6 Å", "MoP ends, before relaxing and in one cell of its face, in Mo, P at 0.4 Å, Mo at 2.1 Å, P at 2.5 Å"], "other_endings": [], "bonding": "shortest distance across 1.85 Å (P–N, the film's atom first); contacts within 1.17 times their covalent radii and 0.7 Å of both atoms' shortest: P–N 1.8 per nm² at 1.85 Å, Mo–N 9.0 per nm² at 2.11–2.40 Å, Mo–B 12.7 per nm² at 2.32–2.76 Å", "structure": {"cell_A": [[2.553, 3.611, 0.0], [-10.212, 7.221, 0.0], [0.0, 0.0, 38.4]], "symbols": "B N B N B N B N B N B N B N B N B N B N B N B N B N B N B N B N B N B N B N B N B N B N B N B N B N B N B N B N B N B N B N B N B N B N B N B N B N B N B N B N B N B N B N B N B N B N B N B N B N B N B N B N B N B N B N B N B N B N B N B N B N B N B N B N B N B N P Mo P Mo P Mo P Mo P Mo P Mo P Mo P Mo P Mo P Mo P Mo P Mo P Mo P Mo P Mo P Mo P Mo P Mo P Mo P Mo P Mo P Mo P Mo P Mo", "substrate_atoms": 132, "positions_from_the_learned_potential_A": [[-7.66, 10.64, 6.73], [-8.94, 6.38, 6.51], [-6.38, 9.02, 7.73], [-7.66, 8.14, 7.75], [-7.66, 7.22, 9.07], [-6.38, 9.93, 9.05], [-6.38, 9.03, 10.32], [-7.66, 8.12, 10.32], [-7.66, 10.83, 11.6], [-6.38, 9.93, 11.6], [-6.38, 9.03, 12.88], [-7.66, 8.12, 12.88], [-7.66, 7.22, 14.15], [-8.94, 6.32, 14.15], [-6.38, 9.03, 15.43], [-7.66, 8.12, 15.43], [-7.66, 7.22, 16.7], [-8.93, 6.32, 16.71], [-6.39, 9.02, 18.01], [-7.65, 8.15, 18.0], [-7.66, 7.16, 19.19], [-8.95, 6.39, 19.17], [-5.11, 7.03, 6.73], [-3.83, 6.38, 6.51], [-3.83, 5.41, 7.73], [-5.11, 4.53, 7.75], [-2.55, 7.22, 9.07], [-3.83, 6.32, 9.05], [-3.83, 5.42, 10.32], [-5.11, 4.51, 10.32], [-5.11, 7.22, 11.6], [-3.83, 6.32, 11.6], [-3.83, 5.42, 12.88], [-5.11, 4.51, 12.88], [-5.11, 3.61, 14.15], [-3.83, 6.32, 14.15], [-3.83, 5.42, 15.43], [-5.11, 4.51, 15.43], [-2.55, 7.22, 16.68], [-3.83, 6.32, 16.7], [-3.81, 5.41, 17.97], [-5.09, 4.54, 17.99], [-2.53, 7.14, 19.13], [-3.78, 6.35, 19.21], [-7.66, 7.03, 6.73], [-6.38, 6.38, 6.51], [-6.38, 5.41, 7.73], [-5.11, 8.14, 7.75], [-5.11, 7.22, 9.07], [-6.38, 6.32, 9.05], [-6.38, 5.42, 10.32], [-5.11, 8.12, 10.32], [-7.66, 7.22, 11.6], [-6.38, 6.32, 11.6], [-6.38, 5.42, 12.88], [-5.11, 8.12, 12.88], [-5.11, 7.22, 14.15], [-6.38, 6.32, 14.15], [-6.38, 5.42, 15.43], [-5.11, 8.12, 15.43], [-5.11, 7.22, 16.69], [-6.38, 6.32, 16.7], [-6.38, 5.4, 17.98], [-5.1, 8.13, 18.01], [-5.1, 7.09, 19.14], [-6.38, 6.34, 19.16], [-2.55, 7.03, 6.73], [-3.83, 2.76, 6.51], [-1.28, 5.41, 7.73], [-2.55, 4.53, 7.75], [-2.55, 3.61, 9.07], [-1.28, 6.32, 9.05], [-1.28, 5.42, 10.32], [-2.55, 4.51, 10.32], [-2.55, 7.22, 11.6], [-1.28, 6.32, 11.6], [-1.28, 5.42, 12.88], [-2.55, 4.51, 12.88], [-2.55, 3.61, 14.15], [-3.83, 2.71, 14.15], [-1.28, 5.42, 15.43], [-2.55, 4.51, 15.43], [-2.55, 3.6, 16.69], [-1.28, 6.31, 16.7], [-1.28, 5.4, 17.98], [-2.56, 4.51, 17.98], [-2.56, 3.54, 19.21], [-1.3, 6.31, 19.24], [-0.0, 3.42, 6.73], [1.28, 2.76, 6.51], [-8.94, 9.02, 7.73], [-0.0, 0.92, 7.75], [-7.66, 10.83, 9.07], [1.28, 2.71, 9.05], [1.28, 1.81, 10.32], [0.0, 0.9, 10.32], [0.0, 3.61, 11.6], [1.28, 2.71, 11.6], [1.28, 1.81, 12.88], [0.0, 0.9, 12.88], [2.55, 3.61, 14.15], [1.28, 2.71, 14.15], [1.28, 1.81, 15.43], [0.0, 0.9, 15.43], [0.0, 0.01, 16.68], [1.28, 2.72, 16.7], [-8.93, 9.03, 17.98], [-0.0, 0.95, 17.95], [-10.19, 7.21, 19.12], [1.29, 2.77, 19.18], [-2.55, 3.42, 6.73], [-1.28, 2.76, 6.51], [-1.28, 1.8, 7.73], [-0.0, 4.53, 7.75], [0.0, 3.61, 9.07], [-1.28, 2.71, 9.05], [-1.28, 1.81, 10.32], [0.0, 4.51, 10.32], [-2.55, 3.61, 11.6], [-1.28, 2.71, 11.6], [-1.28, 1.81, 12.88], [0.0, 4.51, 12.88], [0.0, 3.61, 14.15], [-1.28, 2.71, 14.15], [-1.28, 1.81, 15.43], [0.0, 4.51, 15.43], [-0.01, 3.61, 16.69], [-1.28, 2.71, 16.69], [-1.29, 1.8, 17.97], [-0.02, 4.51, 17.97], [-0.02, 3.55, 19.22], [-1.3, 2.68, 19.22], [0.04, 3.58, 31.89], [-0.46, 1.22, 31.38], [-1.91, 2.27, 29.76], [0.11, 3.57, 29.39], [-1.35, 4.6, 27.67], [-1.89, 2.26, 27.31], [-0.16, 2.4, 25.55], [-1.32, 4.59, 25.19], [0.44, 4.73, 23.46], [-0.07, 2.37, 23.08], [-1.53, 3.63, 21.47], [-2.72, 5.62, 21.02], [-6.98, 9.9, 31.89], [-7.48, 7.53, 31.38], [-8.93, 8.59, 29.76], [-6.91, 9.88, 29.39], [1.84, 3.7, 27.67], [-8.91, 8.58, 27.31], [-7.2, 8.7, 25.59], [1.85, 3.67, 25.23], [-9.2, 7.38, 23.53], [-7.19, 8.64, 23.17], [1.55, 2.45, 21.04], [0.5, 4.89, 21.09], [-6.34, 5.39, 31.89], [-4.29, 6.63, 31.38], [-5.74, 7.69, 29.76], [-6.28, 5.37, 29.39], [-7.73, 6.4, 27.67], [-5.72, 7.68, 27.31], [-3.98, 7.81, 25.59], [-7.74, 6.36, 25.26], [-6.0, 6.51, 23.61], [-3.97, 7.79, 23.16], [-5.45, 8.78, 21.45], [-9.1, 7.3, 21.15], [-3.15, 4.48, 31.89], [-1.1, 5.73, 31.38], [-2.55, 6.79, 29.76], [-3.08, 4.47, 29.39], [-4.54, 5.5, 27.67], [-2.53, 6.78, 27.31], [-3.34, 3.3, 25.55], [-4.51, 5.48, 25.24], [-2.81, 5.63, 23.46], [-3.36, 3.32, 23.09], [-4.84, 4.46, 21.29], [-6.11, 6.57, 21.22]], "relaxed_positions_A": [[-7.66, 10.64, 6.73], [-8.94, 6.38, 6.51], [-6.38, 9.02, 7.73], [-7.66, 8.14, 7.75], [-7.66, 7.22, 9.07], [-6.38, 9.93, 9.05], [-6.38, 9.03, 10.32], [-7.66, 8.12, 10.32], [-7.66, 10.83, 11.6], [-6.38, 9.93, 11.6], [-6.38, 9.03, 12.88], [-7.66, 8.12, 12.88], [-7.66, 7.22, 14.15], [-8.94, 6.32, 14.15], [-6.38, 9.03, 15.43], [-7.66, 8.12, 15.43], [-7.66, 7.22, 16.71], [-8.93, 6.32, 16.71], [-6.39, 9.03, 18.02], [-7.65, 8.15, 18.01], [-7.65, 7.15, 19.19], [-8.94, 6.4, 19.19], [-5.11, 7.03, 6.73], [-3.83, 6.38, 6.51], [-3.83, 5.41, 7.73], [-5.11, 4.53, 7.75], [-2.55, 7.22, 9.07], [-3.83, 6.32, 9.05], [-3.83, 5.42, 10.32], [-5.11, 4.51, 10.32], [-5.11, 7.22, 11.6], [-3.83, 6.32, 11.6], [-3.83, 5.42, 12.88], [-5.11, 4.51, 12.88], [-5.11, 3.61, 14.15], [-3.83, 6.32, 14.15], [-3.83, 5.42, 15.43], [-5.11, 4.51, 15.43], [-2.54, 7.21, 16.69], [-3.82, 6.32, 16.7], [-3.81, 5.4, 17.99], [-5.09, 4.53, 18.01], [-2.53, 7.11, 19.1], [-3.79, 6.35, 19.21], [-7.66, 7.03, 6.73], [-6.38, 6.38, 6.51], [-6.38, 5.41, 7.73], [-5.11, 8.14, 7.75], [-5.11, 7.22, 9.07], [-6.38, 6.32, 9.05], [-6.38, 5.42, 10.32], [-5.11, 8.12, 10.32], [-7.66, 7.22, 11.6], [-6.38, 6.32, 11.6], [-6.38, 5.42, 12.88], [-5.11, 8.12, 12.88], [-5.11, 7.22, 14.15], [-6.38, 6.32, 14.15], [-6.38, 5.42, 15.43], [-5.11, 8.12, 15.43], [-5.1, 7.22, 16.7], [-6.37, 6.32, 16.7], [-6.38, 5.4, 17.99], [-5.1, 8.14, 18.01], [-5.09, 7.12, 19.16], [-6.36, 6.34, 19.17], [-2.55, 7.03, 6.73], [-3.83, 2.76, 6.51], [-1.28, 5.41, 7.73], [-2.55, 4.53, 7.75], [-2.55, 3.61, 9.07], [-1.28, 6.32, 9.05], [-1.28, 5.42, 10.32], [-2.55, 4.51, 10.32], [-2.55, 7.22, 11.6], [-1.28, 6.32, 11.6], [-1.28, 5.42, 12.88], [-2.55, 4.51, 12.88], [-2.55, 3.61, 14.15], [-3.83, 2.71, 14.15], [-1.28, 5.42, 15.43], [-2.55, 4.51, 15.43], [-2.55, 3.6, 16.7], [-1.28, 6.32, 16.71], [-1.28, 5.38, 18.0], [-2.56, 4.5, 17.99], [-2.56, 3.54, 19.24], [-1.3, 6.31, 19.26], [-0.0, 3.42, 6.73], [1.28, 2.76, 6.51], [-8.94, 9.02, 7.73], [-0.0, 0.92, 7.75], [-7.66, 10.83, 9.07], [1.28, 2.71, 9.05], [1.28, 1.81, 10.32], [0.0, 0.9, 10.32], [0.0, 3.61, 11.6], [1.28, 2.71, 11.6], [1.28, 1.81, 12.88], [0.0, 0.9, 12.88], [2.55, 3.61, 14.15], [1.28, 2.71, 14.15], [1.28, 1.81, 15.43], [0.0, 0.9, 15.43], [0.01, 0.0, 16.69], [1.29, 2.71, 16.7], [-8.93, 9.03, 17.99], [-0.0, 0.94, 17.96], [-10.19, 7.22, 19.13], [1.29, 2.77, 19.2], [-2.55, 3.42, 6.73], [-1.28, 2.76, 6.51], [-1.28, 1.8, 7.73], [-0.0, 4.53, 7.75], [0.0, 3.61, 9.07], [-1.28, 2.71, 9.05], [-1.28, 1.81, 10.32], [0.0, 4.51, 10.32], [-2.55, 3.61, 11.6], [-1.28, 2.71, 11.6], [-1.28, 1.81, 12.88], [0.0, 4.51, 12.88], [0.0, 3.61, 14.15], [-1.28, 2.71, 14.15], [-1.28, 1.81, 15.43], [0.0, 4.51, 15.43], [-0.0, 3.61, 16.7], [-1.28, 2.7, 16.69], [-1.3, 1.8, 17.98], [-0.02, 4.5, 17.98], [-0.02, 3.57, 19.25], [-1.32, 2.67, 19.23], [0.07, 3.62, 31.94], [-0.44, 1.26, 31.42], [-1.89, 2.32, 29.81], [0.13, 3.61, 29.44], [-1.33, 4.64, 27.72], [-1.86, 2.31, 27.35], [-0.14, 2.43, 25.59], [-1.28, 4.6, 25.24], [0.49, 4.74, 23.5], [-0.04, 2.4, 23.1], [-1.47, 3.66, 21.44], [-2.73, 5.62, 21.06], [-6.95, 9.94, 31.94], [-7.46, 7.58, 31.42], [-8.91, 8.64, 29.81], [-6.89, 9.93, 29.44], [1.86, 3.74, 27.72], [-8.88, 8.63, 27.35], [-7.18, 8.72, 25.62], [1.88, 3.7, 25.26], [-9.19, 7.37, 23.55], [-7.16, 8.63, 23.21], [1.55, 2.4, 21.0], [0.53, 4.93, 21.09], [-6.31, 5.43, 31.94], [-4.27, 6.68, 31.42], [-5.72, 7.73, 29.81], [-6.25, 5.42, 29.44], [-7.71, 6.45, 27.72], [-5.69, 7.72, 27.35], [-3.96, 7.85, 25.63], [-7.72, 6.38, 25.3], [-5.99, 6.5, 23.65], [-3.96, 7.78, 23.2], [-5.42, 8.78, 21.47], [-9.11, 7.28, 21.18], [-3.12, 4.53, 31.94], [-1.08, 5.77, 31.42], [-2.53, 6.83, 29.81], [-3.06, 4.51, 29.44], [-4.52, 5.55, 27.72], [-2.5, 6.82, 27.35], [-3.32, 3.33, 25.59], [-4.48, 5.5, 25.28], [-2.76, 5.64, 23.52], [-3.29, 3.32, 23.11], [-4.81, 4.41, 21.42], [-6.03, 6.56, 21.24]], "largest_force_eV_per_A": 0.226}, "run_times": ["structure search with the learned potential PET-MAD and D3 (180 atoms): 443 s on 16 vCPUs (Intel Xeon).", "r²SCAN+rVV10 potentials and edges of a bulk crystal in our DFT code (2 atoms): 5 s on 16 vCPUs (AMD EPYC).", "HSE06 band edges of a bulk crystal in our DFT code (2 atoms): 6 s on 16 vCPUs (AMD EPYC).", "r²SCAN+rVV10 relaxation of a slab in our DFT code, 4 runs (48 to 180 atoms): 92 to 1,378 s each on 16 vCPUs (Intel Xeon).", "r²SCAN+rVV10 single point of a slab in our DFT code, 3 runs (48 to 180 atoms): 65 to 401 s each on 16 vCPUs (Intel Xeon)."]}